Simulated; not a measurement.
{"formula": "ZrWRh6", "space_group": "P4/mmm", "property": "plasma frequency and Fermi velocity", "method": {"name": "r²SCAN", "program": "The DFT code and BoltzTraP2 26.3.1", "known_error": "In our tests on 28 metals, its plasma frequencies missed the measured ones by 13% in the median and were mostly too high, most of all in the magnets Fe and FeSn, at 1.7 and 2.6 times the measured."}, "notes": ["BoltzTraP2 interpolated the bands from 1080 irreducible k-points. The sums over the Fermi surface are at 300 K, without spin–orbit coupling. The plasma frequency is Drude's, unscreened. All electrons are taken to have one mean free path λ, which isn't calculated. Correlations that make electrons heavier are left out."], "values": {"plasma_frequency_eV": 5.49, "rms_fermi_velocity_1e5_m_per_s": 5.79, "resistivity_times_mean_free_path_1e-16_ohm_m2": 9.99, "lowest_plasma_frequency_eV": 5.4, "highest_plasma_frequency_eV": 5.65, "resistivity_times_mean_free_path_along_best_axis_1e-16_ohm_m2": 9.82, "resistivity_times_mean_free_path_along_worst_axis_1e-16_ohm_m2": 10.1}, "structure": {"cell": {"a": 5.492, "c": 3.87}, "sites": [["Zr", "1a", 0, 0, 0], ["W", "1c", 0.5, 0.5, 0], ["Rh", "2f", 0, 0.5, 0], ["Rh", "4k", 0.2585, 0.2585, 0.5]], "relaxed_in": "r²SCAN", "starting_structure": "a guess, made by putting other elements into another crystal's structure, and relaxing or resizing it with learned potentials"}, "ground_state": {"method": "r²SCAN", "program": "dft", "energy_above_hull_meV_per_atom": 0, "magnetic_order": "none"}, "notes_on_the_results": {"notes": ["The plasma frequency is 5.40 eV in the ab plane and 5.65 along c, with a root mean square of 5.49. On their own k-mesh, these sums have 0.50 states per eV and atom at the Fermi level.", "The resistivity times λ is 10.1 × 10⁻¹⁶ Ω m² in the ab plane and 9.82 along c, with a harmonic mean of 9.99."]}, "run_times": {"this_property": ["r²SCAN single point with band energies, 2 runs (8 atoms, 350 k-points): 13 s (bands at 74 k-points) and 15 s (bands at 180 k-points) on 4 vCPUs (AMD EPYC).", "r²SCAN single point with band energies, 5 runs (8 atoms, 350 k-points): from 8 s (bands at 420 k-points) to 18 s (bands at 1,080 k-points) on 16 vCPUs (AMD EPYC), summing to 59 s.", "BoltzTraP2, band interpolation and Boltzmann transport, 4 runs (8 atoms, 7 bands): from 7 s (74 irreducible k-points) to 11 s (420 irreducible k-points) on 4 vCPUs (AMD EPYC), summing to 35 s.", "Together these used 20 vCPU-minutes."]}}